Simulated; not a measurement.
{"material": "Cmce P(010) on P2₁/c ZrO₂(11-1)", "family": "junctions of semiconductors and insulators", "design": {"substrate": "ZrO2", "film": "P", "fit": 1}, "method": "One abrupt interface between two stoichiometric slabs in vacuum, at 0 K, with the film strained to the substrate. Indices are on the axes of each space group's standard setting. Each crystal was relaxed beforehand in r²SCAN+rVV10 in VASP. The learned potential PET-MAD ranked its faces and endings, and with D3 chose the arrangement, and but for magnetic metals and some other magnets set the film's thinning and inner displacements and each slab's far face, which DFT holds as they are. r²SCAN+rVV10 in our DFT code (PAW, 480 eV, dipole correction) relaxed up to 6 Å on each side of the interface, and the same atoms of each slab alone, for up to three pairs of endings. The values are those of the pair with the highest work of separation less the cost of its two cuts, which is the potential's less what the bare slabs gain in DFT. Band edges are those of the unstrained bulk crystals in HSE06, plus any spin–orbit shift from r²SCAN in VASP, lined up by the atoms' potentials in each slab's middle, and followed to the interface along any field there.", "check_against_measurements": {"summary": "The valence offsets were compared with published measurements on 103 pairs, whatever face was measured, and the conduction offsets on 40, many of them derived from measured gaps. They were 0.91 and 0.93 eV off (root mean square). Half of the valence offsets were within 0.38 eV, but 19 missed by over 1 eV, and the worst by 3.9 eV. Sorted afterwards, those with a face that is said to be made neutral by a partly filled plane, or with a warning of a field, did no better than predicting no change, and those with a gap of over 6 eV were about 1.2 eV off. The work and the dipole are unchecked. About a fifth of the library was added after this comparison: most of its magnets, ordered alloys and semimetals, every crystal of over 24 atoms, and those with Pr, Nd or a noble gas.", "properties": {"valence offset": {"bar": "missed, with a mean error in a change of 0.92 eV, against a bar of 0.35 and 1.76 for predicting no change", "least_change_taken_as_resolved": "0.95 eV"}, "conduction offset": {"bar": "missed, with a mean error in a change of 0.70 eV, against a bar of 0.35 and 1.42 for predicting no change", "least_change_taken_as_resolved": "0.95 eV"}}}, "known_limit": "Our DFT code often warns that a k-mesh, which is shifted off Γ, lacks the crystal's symmetry. For 107 bulk crystals with that warning, the HSE06 gaps were within 0.1 eV of VASP's. Its effect on the slabs is untested.", "warnings": ["Nothing tests how far the two crystals would react in time, or whether this interface could be grown. Other faces, endings or oxygen contents can give very different values."], "caution": "Some of these results are doubtful; see the notes after them.", "substrate": {"formula": "ZrO2", "space_group": "P2_1/c", "lattice_lengths_A": [5.141, 5.22, 5.318], "face": "(11-1)", "cells_in_the_ending": 1, "outer_planes_before_relaxing": "O, O₂ at 0.5 Å, Zr₂O at 1.0 Å, Zr₂O at 1.4 Å", "on_the_relaxed_bare_face": "each element's outermost atom lies at a depth of 0.0 Å for O and 0.9 Å for Zr", "hse06_gap_eV": 5.2, "r2scan_rvv10_gap_without_spin_orbit_coupling_eV": 4.13, "spin_orbit_coupling_included": true, "bare_ionisation_energy_eV": 7.84, "bare_electron_affinity_eV": 2.64}, "film": {"formula": "P", "space_group": "Cmce", "lattice_lengths_A": [3.287, 10.659, 4.484], "face": "(010)", "cells_in_the_ending": 1, "outer_planes_before_relaxing": "P₂, P₂ at 2.1 Å", "note": "The lattice lengths are the unstrained crystal's, and the bare levels the strained film's.", "hse06_gap_eV": 0.39, "r2scan_rvv10_gap_without_spin_orbit_coupling_eV": 0.01, "spin_orbit_coupling_included": false, "bare_ionisation_energy_eV": 4.68, "bare_electron_affinity_eV": 4.29}, "fit": "6 cells of P(010) on 2 of ZrO₂(11-1), with [100] along [101], in 89.0 Å² and 264 atoms; the film is strained by +3.2% and −2.5% in the plane and −0.7% along its normal", "values": {"valence_offset_eV": 3.22, "conduction_offset_eV": -1.59, "work_of_separation_J_per_m2": 0.38, "shortest_distance_across_A": 2.62, "interface_dipole_eV": 0.06, "alignment": "straddling (type I), with the lower conduction edge in P and the higher valence edge in P"}, "standard_errors": {}, "definitions": {"valence_offset_eV": "The film's valence edge less the substrate's.", "conduction_offset_eV": "The film's conduction edge less the substrate's.", "work_of_separation_J_per_m2": "The energy to part the interface into two relaxed slabs, with the film still strained.", "shortest_distance_across_A": "The shortest distance between an atom of the substrate and one of the film.", "interface_dipole_eV": "How far joining raises the film's levels against the substrate's, from where a common vacuum level puts them."}, "search": ["the learned potential PET-MAD, with D3's dispersion, relaxed 32 placings, and has a work of separation of 0.47 J/m² for this one", "ZrO₂ ends, before relaxing and in one cell of its face, in O, O₂ at 0.5 Å, Zr₂O at 1.0 Å, Zr₂O at 1.4 Å", "P ends, before relaxing and in one cell of its face, in P₂, P₂ at 2.1 Å"], "other_endings": [], "bonding": "shortest distance across 2.62 Å (P–O, the film's atom first); contacts within 1.17 times their covalent radii and 0.7 Å of both atoms' shortest: P–Zr 1.1 per nm² at 3.26 Å", "structure": {"cell_A": [[6.774, 0.0, 0.0], [-0.273, 13.133, 0.0], [0.0, 0.0, 57.6]], "symbols": "O O O Zr O Zr Zr O Zr O O O O O O Zr O Zr Zr O Zr O O O O O O Zr O Zr Zr O Zr O O O O O O Zr O Zr Zr O Zr O O O O O O Zr O Zr Zr O Zr O O O O O O Zr O Zr Zr O Zr O O O O O O Zr O Zr Zr O Zr O O O O O O Zr O Zr Zr O Zr O O O O O O Zr O Zr Zr O Zr O O O O O O Zr O Zr Zr O Zr O O O O O O Zr O Zr Zr O Zr O O O O O O Zr O Zr Zr O Zr O O O P P P P P P P P P P P P P P P P P P P P P P P P P P P P P P P P P P P P P P P P P P P P P P P P P P P P P P P P P P P P P P P P P P P P P P P P P P P P P P P P P P P P P P P P P P P P P P P P P P P P P P P P P P P P P P P P P P P P P P P P", "substrate_atoms": 144, "positions_from_the_learned_potential_A": [[4.4, 2.14, 7.01], [1.41, 1.27, 7.45], [6.15, 4.51, 7.54], [6.16, 2.23, 7.9], [6.01, 0.11, 7.93], [4.51, 5.89, 8.17], [1.16, 5.18, 8.45], [3.12, 4.3, 8.15], [3.01, 2.24, 8.44], [3.23, 0.07, 8.97], [1.01, 3.2, 9.15], [4.98, 2.36, 9.5], [4.26, 6.18, 10.14], [1.47, 5.46, 10.53], [2.77, 2.03, 10.73], [6.24, 6.39, 11.07], [6.05, 4.34, 11.22], [1.25, 3.4, 11.31], [4.73, 2.78, 11.5], [6.7, 1.85, 11.62], [2.96, 6.4, 11.77], [3.22, 4.19, 12.09], [4.5, 0.75, 12.27], [4.93, 6.53, 12.65], [1.03, 3.82, 13.33], [4.98, 3.03, 13.71], [2.74, 6.17, 13.9], [2.99, 3.96, 14.23], [2.79, 1.92, 14.39], [4.75, 1.02, 14.5], [1.48, 0.35, 14.65], [-0.09, 6.01, 14.76], [6.49, 3.98, 14.92], [-0.03, 1.76, 15.25], [4.5, 4.9, 15.44], [1.68, 4.11, 15.82], [4.55, 1.4, 16.5], [1.73, 0.62, 16.88], [6.26, 3.75, 17.07], [6.51, 1.54, 17.4], [2.79, 6.07, 17.56], [4.75, 5.17, 17.66], [1.48, 4.5, 17.82], [3.44, 3.6, 17.93], [3.24, 1.56, 18.08], [-0.03, 5.91, 18.42], [1.25, 2.48, 18.61], [5.2, 1.7, 18.98], [4.55, 5.55, 19.67], [1.72, 4.8, 20.06], [3.0, 1.32, 20.24], [6.51, 5.69, 20.54], [6.3, 3.67, 20.7], [1.5, 2.75, 20.79], [4.99, 2.12, 20.98], [0.17, 1.18, 21.07], [3.24, 5.69, 21.24], [3.48, 3.51, 21.56], [4.76, 0.06, 21.79], [5.22, 5.93, 22.18], [1.26, 3.14, 22.78], [5.24, 2.29, 23.14], [3.0, 5.45, 23.36], [3.26, 3.26, 23.77], [3.14, 1.18, 24.13], [5.07, 0.32, 23.86], [4.98, 6.19, 24.15], [0.23, 5.4, 24.37], [0.09, 3.25, 24.42], [0.17, 1.03, 24.63], [4.85, 4.22, 24.76], [1.92, 3.41, 25.21], [0.88, 8.71, 7.01], [4.66, 7.84, 7.45], [2.62, 11.07, 7.54], [2.64, 8.8, 7.9], [2.48, 6.68, 7.93], [0.99, 12.46, 8.17], [4.41, 11.75, 8.45], [6.37, 10.86, 8.15], [6.26, 8.8, 8.44], [6.48, 6.64, 8.97], [4.26, 9.76, 9.15], [1.45, 8.93, 9.5], [0.74, 12.74, 10.14], [4.72, 12.02, 10.53], [6.02, 8.6, 10.73], [2.72, 12.96, 11.07], [2.53, 10.91, 11.22], [4.5, 9.97, 11.31], [1.21, 9.34, 11.5], [3.17, 8.42, 11.62], [6.21, 12.96, 11.77], [6.47, 10.76, 12.09], [0.97, 7.32, 12.27], [1.4, 13.1, 12.65], [4.28, 10.39, 13.33], [1.46, 9.6, 13.71], [5.99, 12.74, 13.9], [6.24, 10.52, 14.23], [6.04, 8.49, 14.39], [1.23, 7.58, 14.5], [4.73, 6.92, 14.65], [3.16, 12.58, 14.76], [2.96, 10.54, 14.92], [3.22, 8.33, 15.25], [0.97, 11.47, 15.44], [4.93, 10.68, 15.82], [1.03, 7.97, 16.5], [4.98, 7.18, 16.88], [2.74, 10.32, 17.07], [2.99, 8.1, 17.4], [6.04, 12.64, 17.56], [1.23, 11.73, 17.66], [4.73, 11.07, 17.82], [-0.09, 10.16, 17.93], [6.49, 8.13, 18.08], [3.22, 12.48, 18.42], [4.5, 9.05, 18.61], [1.68, 8.26, 18.98], [1.03, 12.12, 19.67], [4.97, 11.33, 20.06], [6.25, 7.9, 20.24], [2.99, 12.27, 20.54], [2.78, 10.23, 20.76], [4.73, 9.31, 20.82], [1.47, 8.65, 20.95], [3.42, 7.75, 21.09], [6.48, 12.3, 21.22], [-0.06, 10.04, 21.58], [1.24, 6.65, 21.82], [1.66, 12.48, 22.17], [4.54, 9.66, 22.93], [1.69, 8.91, 23.16], [6.22, 11.97, 23.35], [6.55, 9.82, 23.68], [6.35, 7.83, 24.16], [1.54, 6.86, 23.9], [1.45, 12.78, 24.13], [3.49, 11.86, 24.3], [3.15, 9.83, 24.41], [3.37, 7.65, 24.67], [1.25, 10.78, 24.76], [5.15, 9.9, 25.67], [5.42, 6.16, 50.59], [3.72, 7.6, 50.59], [5.46, 5.41, 48.5], [3.78, 3.97, 48.49], [3.74, 6.13, 45.34], [5.43, 7.58, 45.33], [3.78, 5.39, 43.22], [5.48, 3.94, 43.21], [5.43, 6.13, 40.04], [3.73, 7.58, 40.04], [5.47, 5.39, 37.93], [3.79, 3.94, 37.92], [3.74, 6.13, 34.75], [5.43, 7.58, 34.74], [3.78, 5.39, 32.63], [5.48, 3.94, 32.63], [5.47, 6.04, 29.57], [3.74, 7.46, 29.63], [5.39, 5.32, 27.48], [3.76, 3.8, 27.48], [5.52, 1.78, 50.59], [3.81, 3.22, 50.59], [5.56, 1.04, 48.5], [3.6, 12.72, 48.49], [3.83, 1.76, 45.34], [5.52, 3.21, 45.33], [3.87, 1.02, 43.22], [5.3, 12.7, 43.21], [5.53, 1.76, 40.04], [3.82, 3.21, 40.04], [5.56, 1.02, 37.93], [3.61, 12.7, 37.92], [3.83, 1.76, 34.75], [5.52, 3.21, 34.74], [3.87, 1.02, 32.63], [5.3, 12.7, 32.63], [5.47, 1.67, 29.53], [3.78, 3.14, 29.6], [5.5, 0.98, 27.4], [3.54, 12.66, 27.38], [5.33, 10.54, 50.59], [3.63, 11.98, 50.59], [5.37, 9.79, 48.5], [3.69, 8.35, 48.49], [3.65, 10.51, 45.34], [5.34, 11.96, 45.33], [3.69, 9.77, 43.22], [5.39, 8.32, 43.21], [5.34, 10.51, 40.04], [3.64, 11.96, 40.04], [5.38, 9.77, 37.93], [3.7, 8.32, 37.92], [3.65, 10.51, 34.75], [5.34, 11.96, 34.74], [3.69, 9.77, 32.63], [5.39, 8.32, 32.63], [5.37, 10.36, 29.15], [3.67, 11.78, 29.41], [5.37, 9.36, 27.13], [3.7, 7.94, 27.49], [2.04, 6.16, 50.59], [0.34, 7.6, 50.59], [2.08, 5.41, 48.5], [0.39, 3.97, 48.49], [0.35, 6.13, 45.34], [2.04, 7.58, 45.33], [0.39, 5.39, 43.22], [2.1, 3.94, 43.21], [2.05, 6.13, 40.04], [0.35, 7.58, 40.04], [2.08, 5.39, 37.93], [0.4, 3.94, 37.92], [0.35, 6.13, 34.75], [2.04, 7.58, 34.74], [0.39, 5.39, 32.63], [2.1, 3.94, 32.63], [2.02, 6.01, 29.47], [0.37, 7.51, 29.41], [2.07, 5.26, 27.35], [0.31, 3.88, 27.43], [2.13, 1.78, 50.59], [0.43, 3.22, 50.59], [2.17, 1.04, 48.5], [0.21, 12.72, 48.49], [0.44, 1.76, 45.34], [2.13, 3.21, 45.33], [0.48, 1.02, 43.22], [1.91, 12.7, 43.21], [2.14, 1.76, 40.04], [0.44, 3.21, 40.04], [2.17, 1.02, 37.93], [0.22, 12.7, 37.92], [0.44, 1.76, 34.75], [2.13, 3.21, 34.74], [0.48, 1.02, 32.63], [1.91, 12.7, 32.63], [2.09, 1.68, 29.57], [0.37, 3.12, 29.53], [2.16, 1.02, 27.44], [0.21, 12.7, 27.32], [1.95, 10.54, 50.59], [0.25, 11.98, 50.59], [1.99, 9.79, 48.5], [0.3, 8.35, 48.49], [0.26, 10.51, 45.34], [1.95, 11.96, 45.33], [0.3, 9.77, 43.22], [2.0, 8.32, 43.21], [1.96, 10.51, 40.04], [0.26, 11.96, 40.04], [1.99, 9.77, 37.93], [0.31, 8.32, 37.92], [0.26, 10.51, 34.75], [1.95, 11.96, 34.74], [0.3, 9.77, 32.63], [2.0, 8.32, 32.63], [1.98, 10.34, 29.36], [0.27, 11.78, 29.35], [2.14, 9.49, 27.28], [0.41, 8.04, 27.2]], "relaxed_positions_A": [[4.4, 2.14, 7.01], [1.41, 1.27, 7.45], [6.15, 4.51, 7.54], [6.16, 2.23, 7.9], [6.01, 0.11, 7.93], [4.51, 5.89, 8.17], [1.16, 5.18, 8.45], [3.12, 4.3, 8.15], [3.01, 2.24, 8.44], [3.23, 0.07, 8.97], [1.01, 3.2, 9.15], [4.98, 2.36, 9.5], [4.26, 6.18, 10.14], [1.47, 5.46, 10.53], [2.77, 2.03, 10.73], [6.24, 6.39, 11.07], [6.05, 4.34, 11.22], [1.25, 3.4, 11.31], [4.73, 2.78, 11.5], [6.7, 1.85, 11.62], [2.96, 6.4, 11.77], [3.22, 4.19, 12.09], [4.5, 0.75, 12.27], [4.93, 6.53, 12.65], [1.03, 3.82, 13.33], [4.98, 3.03, 13.71], [2.74, 6.17, 13.9], [2.99, 3.96, 14.23], [2.79, 1.92, 14.39], [4.75, 1.02, 14.5], [1.48, 0.35, 14.65], [-0.09, 6.01, 14.76], [6.49, 3.98, 14.92], [-0.03, 1.76, 15.25], [4.5, 4.9, 15.44], [1.68, 4.11, 15.82], [4.55, 1.4, 16.5], [1.73, 0.62, 16.88], [6.26, 3.75, 17.07], [6.51, 1.54, 17.4], [2.79, 6.07, 17.56], [4.75, 5.17, 17.66], [1.48, 4.5, 17.82], [3.44, 3.6, 17.93], [3.24, 1.56, 18.08], [-0.03, 5.91, 18.42], [1.25, 2.48, 18.61], [5.2, 1.7, 18.98], [4.55, 5.55, 19.67], [1.72, 4.78, 20.04], [3.01, 1.32, 20.23], [6.51, 5.69, 20.55], [6.3, 3.66, 20.68], [1.49, 2.74, 20.82], [4.99, 2.11, 21.0], [0.18, 1.17, 21.09], [3.24, 5.69, 21.24], [3.46, 3.49, 21.56], [4.76, 0.05, 21.79], [5.22, 5.89, 22.18], [1.25, 3.17, 22.8], [5.24, 2.31, 23.15], [3.01, 5.44, 23.35], [3.25, 3.27, 23.81], [3.12, 1.21, 24.11], [5.06, 0.33, 23.87], [4.98, 6.19, 24.16], [0.23, 5.4, 24.44], [0.08, 3.26, 24.44], [0.12, 1.03, 24.73], [4.84, 4.22, 24.83], [1.91, 3.38, 25.26], [0.88, 8.71, 7.01], [4.66, 7.84, 7.45], [2.62, 11.07, 7.54], [2.64, 8.8, 7.9], [2.48, 6.68, 7.93], [0.99, 12.46, 8.17], [4.41, 11.75, 8.45], [6.37, 10.86, 8.15], [6.26, 8.8, 8.44], [6.48, 6.64, 8.97], [4.26, 9.76, 9.15], [1.45, 8.93, 9.5], [0.74, 12.74, 10.14], [4.72, 12.02, 10.53], [6.02, 8.6, 10.73], [2.72, 12.96, 11.07], [2.53, 10.91, 11.22], [4.5, 9.97, 11.31], [1.21, 9.34, 11.5], [3.17, 8.42, 11.62], [6.21, 12.96, 11.77], [6.47, 10.76, 12.09], [0.97, 7.32, 12.27], [1.4, 13.1, 12.65], [4.28, 10.39, 13.33], [1.46, 9.6, 13.71], [5.99, 12.74, 13.9], [6.24, 10.52, 14.23], [6.04, 8.49, 14.39], [1.23, 7.58, 14.5], [4.73, 6.92, 14.65], [3.16, 12.58, 14.76], [2.96, 10.54, 14.92], [3.22, 8.33, 15.25], [0.97, 11.47, 15.44], [4.93, 10.68, 15.82], [1.03, 7.97, 16.5], [4.98, 7.18, 16.88], [2.74, 10.32, 17.07], [2.99, 8.1, 17.4], [6.04, 12.64, 17.56], [1.23, 11.73, 17.66], [4.73, 11.07, 17.82], [-0.09, 10.16, 17.93], [6.49, 8.13, 18.08], [3.22, 12.48, 18.42], [4.5, 9.05, 18.61], [1.68, 8.26, 18.98], [1.03, 12.12, 19.67], [4.97, 11.35, 20.04], [6.26, 7.89, 20.23], [2.98, 12.25, 20.55], [2.77, 10.23, 20.68], [4.74, 9.31, 20.81], [1.46, 8.67, 21.0], [3.43, 7.74, 21.1], [6.48, 12.26, 21.24], [-0.07, 10.05, 21.57], [1.24, 6.61, 21.8], [1.69, 12.46, 22.17], [4.48, 9.75, 22.78], [1.69, 8.88, 23.15], [6.24, 12.01, 23.35], [6.46, 9.84, 23.82], [6.35, 7.77, 24.09], [1.54, 6.88, 23.88], [1.45, 12.76, 24.14], [3.47, 11.96, 24.37], [3.28, 9.84, 24.38], [3.34, 7.59, 24.72], [1.28, 10.79, 24.81], [5.08, 9.9, 25.26], [5.4, 6.14, 51.0], [3.7, 7.58, 51.0], [5.44, 5.4, 48.91], [3.76, 3.95, 48.9], [3.72, 6.11, 45.74], [5.41, 7.56, 45.74], [3.76, 5.38, 43.63], [5.46, 3.92, 43.62], [5.41, 6.11, 40.45], [3.71, 7.56, 40.44], [5.45, 5.38, 38.34], [3.77, 3.92, 38.33], [3.72, 6.11, 35.16], [5.41, 7.56, 35.15], [3.76, 5.38, 33.04], [5.46, 3.92, 33.04], [5.42, 6.1, 29.79], [3.7, 7.53, 29.87], [5.4, 5.42, 27.66], [3.76, 3.89, 27.66], [5.5, 1.76, 51.0], [3.79, 3.2, 51.0], [5.54, 1.02, 48.91], [3.58, 12.7, 48.9], [3.81, 1.74, 45.74], [5.5, 3.19, 45.74], [3.85, 1.0, 43.63], [5.28, 12.68, 43.62], [5.51, 1.74, 40.45], [3.8, 3.19, 40.44], [5.54, 1.0, 38.34], [3.59, 12.68, 38.33], [3.81, 1.74, 35.16], [5.5, 3.19, 35.15], [3.85, 1.0, 33.04], [5.28, 12.68, 33.04], [5.49, 1.76, 29.78], [3.79, 3.23, 29.8], [5.51, 0.96, 27.68], [3.58, 12.61, 27.77], [5.31, 10.52, 51.0], [3.61, 11.96, 51.0], [5.35, 9.77, 48.91], [3.67, 8.33, 48.9], [3.63, 10.49, 45.74], [5.32, 11.94, 45.74], [3.67, 9.75, 43.63], [5.37, 8.3, 43.62], [5.32, 10.49, 40.45], [3.62, 11.94, 40.44], [5.36, 9.75, 38.34], [3.68, 8.3, 38.33], [3.63, 10.49, 35.16], [5.32, 11.94, 35.15], [3.67, 9.75, 33.04], [5.37, 8.3, 33.04], [5.35, 10.49, 30.01], [3.64, 11.96, 29.92], [5.38, 9.86, 27.86], [3.73, 8.36, 27.8], [2.02, 6.14, 51.0], [0.32, 7.58, 51.0], [2.06, 5.4, 48.91], [0.37, 3.95, 48.9], [0.33, 6.11, 45.74], [2.02, 7.56, 45.74], [0.37, 5.38, 43.63], [2.08, 3.92, 43.62], [2.03, 6.11, 40.45], [0.33, 7.56, 40.44], [2.06, 5.38, 38.34], [0.38, 3.92, 38.33], [0.33, 6.11, 35.16], [2.02, 7.56, 35.15], [0.37, 5.38, 33.04], [2.08, 3.92, 33.04], [2.02, 6.07, 29.72], [0.34, 7.55, 29.79], [2.06, 5.36, 27.57], [0.31, 3.96, 27.62], [2.11, 1.76, 51.0], [0.41, 3.2, 51.0], [2.15, 1.02, 48.91], [0.19, 12.7, 48.9], [0.43, 1.74, 45.74], [2.11, 3.19, 45.74], [0.46, 1.0, 43.63], [1.89, 12.68, 43.62], [2.12, 1.74, 40.45], [0.42, 3.19, 40.44], [2.16, 1.0, 38.34], [0.2, 12.68, 38.33], [0.43, 1.74, 35.16], [2.11, 3.19, 35.15], [0.46, 1.0, 33.04], [1.89, 12.68, 33.04], [2.1, 1.77, 29.79], [0.39, 3.22, 29.74], [2.17, 0.95, 27.7], [0.19, 12.64, 27.72], [1.93, 10.52, 51.0], [0.23, 11.96, 51.0], [1.97, 9.77, 48.91], [0.28, 8.33, 48.9], [0.24, 10.49, 45.74], [1.93, 11.94, 45.74], [0.28, 9.75, 43.63], [1.98, 8.3, 43.62], [1.94, 10.49, 40.45], [0.24, 11.94, 40.44], [1.97, 9.75, 38.34], [0.29, 8.3, 38.33], [0.24, 10.49, 35.16], [1.93, 11.94, 35.15], [0.28, 9.75, 33.04], [1.98, 8.3, 33.04], [1.94, 10.52, 29.91], [0.24, 11.98, 29.88], [2.03, 9.79, 27.8], [0.3, 8.39, 27.71]], "largest_force_eV_per_A": 0.059}, "notes_on_the_results": {"warnings": ["r²SCAN all but closes P's gap, so its edges are less sure."]}, "run_times": ["structure search with the learned potential PET-MAD and D3 (264 atoms): 647 s on 16 vCPUs (AMD EPYC).", "r²SCAN+rVV10 potentials and edges of a bulk crystal in our DFT code, 2 runs (4 to 12 atoms): 6 s each on 16 vCPUs (AMD EPYC).", "HSE06 band edges of a bulk crystal in our DFT code, 2 runs (4 to 12 atoms): 7 s each on 16 vCPUs (AMD EPYC).", "r²SCAN+rVV10 relaxation of a slab in our DFT code, 3 runs (120 to 264 atoms): 198 to 2,906 s each on 16 vCPUs (AMD EPYC, Intel Xeon).", "r²SCAN+rVV10 single point of a slab in our DFT code, 3 runs (120 to 264 atoms): 95 to 629 s each on 16 vCPUs (Intel Xeon)."]}